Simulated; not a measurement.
{"material": "amorphous Y₄₃Si₃₈Al₁₉ oxynitride with 10% N", "family": "silicate, aluminate and oxynitride glasses", "design": {"Al": 19, "Mg": 0, "Sr": 0, "La": 0, "Y": 43, "Sc": 0, "Ta": 0, "Ti": 0, "nitrogen": 10}, "nominal_atomic_percent": {"Y": 16.48, "Si": 14.56, "Al": 7.28, "O": 55.51, "N": 6.17}, "method": "One small cell of this glass, which a learned potential quenched from the melt. r²SCAN in the DFT code relaxed the atoms without spin, in a cell whose volume the potential had set, and HSE06 was run on the result. A gap lies between a cell's highest filled and lowest empty levels at Γ, so tail and defect states count. The formation energy is from the elements' crystals and O₂ and N₂ molecules, with no correction. The quench is many orders of magnitude faster than any real melt's, and the glass has no hydrogen or pores, so a deposited film may be denser or lighter. This composition may crystallise, unmix or lose nitrogen when it is really melted.", "check_against_measurements": "None of these values has been checked against measurements.", "atoms_in_the_cell": {"Al": 6, "N": 5, "O": 45, "Si": 12, "Y": 13}, "shows_crystalline_order": false, "formation_energy_ev_per_atom": -3.137, "r2scan_gap_ev": 3.879, "hse06_gap_ev": 4.764, "relaxation": {"converged": true, "steps": 12, "energy_change_ev": -0.151, "largest_force_left_ev_per_angstrom": 0.047}, "structure_from_the_learned_potential": {"cubic_cell_side_angstrom": 10.2, "positions_angstrom": {"Al": [[4.179, 0.414, 3.196], [5.865, 2.338, 0.714], [1.548, 9.803, 9.266], [4.356, 3.285, 5.689], [1.67, 1.927, 4.291], [0.44, 0.161, 6.614]], "N": [[9.626, 4.48, 1.309], [0.152, 2.905, 4.216], [4.566, 5.076, 5.8], [9.724, 6.881, 8.362], [8.056, 1.471, 4.447]], "O": [[4.788, 5.986, 2.592], [8.104, 6.711, 6.28], [9.568, 1.521, 6.683], [3.326, 6.397, 7.773], [4.406, 1.854, 9.746], [2.08, 6.834, 3.34], [1.42, 3.768, 9.783], [9.869, 8.758, 6.289], [2.9, 2.46, 5.385], [7.225, 5.466, 0.577], [2.47, 10.18, 0.463], [6.063, 6.049, 7.797], [6.158, 7.348, 4.552], [4.172, 4.235, 8.445], [8.713, 8.048, 0.509], [9.449, 7.09, 2.866], [9.986, 9.686, 9.084], [0.062, 9.453, 2.423], [8.368, 3.758, 6.123], [7.729, 8.889, 8.376], [5.243, 0.905, 1.873], [3.64, 8.968, 3.273], [6.473, 3.015, 8.94], [4.597, 8.834, 7.415], [3.367, 6.033, 0.496], [2.77, 1.432, 2.994], [7.37, 9.546, 2.355], [5.918, 2.899, 4.997], [7.636, 5.102, 3.121], [2.499, 4.296, 2.318], [4.692, 3.641, 1.238], [1.365, 0.319, 5.092], [5.188, 0.507, 4.656], [1.006, 7.52, 0.791], [6.91, 0.732, 0.131], [0.416, 6.414, 5.532], [6.776, 0.591, 6.607], [1.815, 0.404, 7.719], [2.639, 8.276, 6.005], [2.306, 8.243, 8.835], [5.45, 8.553, 0.933], [9.069, 3.132, 9.174], [0.256, 1.885, 0.942], [4.621, 2.145, 7.118], [7.368, 2.901, 1.567]], "Si": [[10.154, 3.312, 0.193], [4.612, 5.442, 7.437], [6.549, 1.369, 5.159], [9.644, 7.096, 6.626], [7.955, 4.446, 1.648], [9.927, 8.051, 1.644], [9.116, 2.503, 5.348], [3.21, 7.996, 7.507], [9.046, 8.309, 9.102], [3.857, 4.98, 1.675], [4.894, 2.791, 8.552], [6.26, 9.916, 1.239]], "Y": [[0.584, 5.109, 3.299], [6.882, 7.186, 2.323], [8.0, 1.179, 8.412], [2.628, 2.186, 0.937], [3.483, 0.416, 6.299], [3.175, 8.176, 1.274], [6.916, 5.12, 5.161], [6.632, 8.433, 6.566], [7.843, 5.011, 8.71], [1.565, 5.97, 9.449], [3.97, 6.943, 4.415], [0.935, 8.373, 4.323], [8.902, 1.102, 2.439]]}}, "structure_relaxed_by_dft": {"cubic_cell_side_angstrom": 10.2, "positions_angstrom": {"Al": [[4.163, 0.384, 3.22], [5.832, 2.321, 0.933], [1.539, 9.801, 9.268], [4.296, 3.288, 5.7], [1.653, 1.887, 4.227], [0.42, 0.158, 6.594]], "N": [[9.661, 4.505, 1.295], [0.096, 2.785, 4.091], [4.533, 5.066, 5.836], [9.702, 6.875, 8.366], [7.983, 1.45, 4.41]], "O": [[4.766, 5.967, 2.647], [8.107, 6.714, 6.265], [9.522, 1.5, 6.635], [3.315, 6.38, 7.806], [4.606, 1.933, 9.789], [2.065, 6.824, 3.327], [1.464, 3.794, 9.789], [9.873, 8.752, 6.294], [2.869, 2.446, 5.319], [7.226, 5.441, 0.529], [2.519, 10.189, 0.424], [6.067, 6.144, 7.73], [6.137, 7.354, 4.557], [4.336, 4.294, 8.568], [8.71, 8.044, 0.515], [9.459, 7.124, 2.874], [9.982, 9.679, 9.108], [0.092, 9.468, 2.397], [8.421, 3.782, 6.0], [7.728, 8.906, 8.39], [5.273, 0.866, 1.934], [3.609, 8.949, 3.282], [6.615, 3.037, 8.544], [4.563, 8.824, 7.424], [3.326, 5.995, 0.562], [2.763, 1.393, 2.94], [7.407, 9.509, 2.376], [5.876, 2.887, 5.044], [7.657, 5.125, 3.089], [2.46, 4.271, 2.392], [4.653, 3.618, 1.367], [1.38, 0.298, 5.089], [5.148, 0.474, 4.69], [1.011, 7.543, 0.794], [6.976, 0.76, 0.2], [0.414, 6.398, 5.543], [6.736, 0.612, 6.638], [1.768, 0.422, 7.725], [2.632, 8.246, 6.005], [2.259, 8.242, 8.8], [5.476, 8.555, 0.976], [9.112, 3.195, 9.148], [0.295, 1.904, 0.886], [4.467, 2.186, 7.162], [7.394, 2.929, 1.562]], "Si": [[10.187, 3.341, 0.171], [4.628, 5.455, 7.467], [6.502, 1.357, 5.175], [9.642, 7.094, 6.625], [7.987, 4.471, 1.615], [9.926, 8.066, 1.639], [9.086, 2.463, 5.275], [3.189, 7.973, 7.505], [9.045, 8.311, 9.111], [3.812, 4.965, 1.757], [5.013, 2.823, 8.525], [6.314, 9.905, 1.261]], "Y": [[0.551, 5.098, 3.297], [6.875, 7.203, 2.375], [8.024, 1.223, 8.397], [2.631, 2.193, 0.907], [3.436, 0.434, 6.312], [3.18, 8.161, 1.301], [6.894, 5.095, 5.136], [6.618, 8.41, 6.596], [7.856, 5.025, 8.649], [1.549, 5.984, 9.477], [3.938, 6.915, 4.448], [0.924, 8.349, 4.317], [8.947, 1.136, 2.433]]}}, "run_times": ["a learned potential's quench at 7 K/ps in LAMMPS, 4 melts to a run, 4 runs (397 to 402 atoms): 4,214 to 4,587 s each on 4 vCPUs (AMD EPYC).", "a learned potential's quench of 6 small cells in LAMMPS (81 atoms): 195 s on 4 vCPUs (AMD EPYC).", "r²SCAN relaxation, 6 runs (78 to 81 atoms): 33 to 79 s each on 16 vCPUs (Intel Xeon).", "r²SCAN single point, 6 runs (78 to 81 atoms): 9 to 16 s each on 16 vCPUs (Intel Xeon).", "HSE06 single point, 6 runs (78 to 81 atoms): 19 to 38 s each on 16 vCPUs (Intel Xeon)."]}